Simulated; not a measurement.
{"property": "how strain changes a point defect's energies", "host": "SiGe ordered as zinc blende", "formula": "SiGe", "defect": "Cd on a site of Si", "symbol": "Cd_Si", "method": "Plane-wave PAW DFT, in a supercell of 256 sites with one k-point away from Γ, Gaussian smearing of 0.01 eV and no symmetry, at 0 K and without vibrations, dispersion or spin–orbit coupling. Each charge starts from its own lowest site, structure and spin, which a search of many sites, rebonded shapes and random moves had found in r²SCAN and HSE06, without strain. Other low shapes or spins were tried again here, and any that came lower was taken. HSE06 relaxed the atoms to 0.005 eV/Å without strain, and to 0.01 at each strain of the series. DD-r²SCAN and r²SCAN each moved the atoms again, without strain. Each method has its own lattice and elastic constants, and its cutoff's middle is 390 eV in HSE06, 450 eV in DD-r²SCAN and 450 eV in r²SCAN. DD-r²SCAN is a dielectric-dependent global hybrid on r²SCAN, whose 7.7% of exact exchange is the inverse of r²SCAN's optical permittivity. G₀W₀ gives only the slope of the host's gap, on r²SCAN's orbitals and lattice and among 6×6×6 k-points. Each relaxed cell was searched for lower electronic states, with an open shell's net spin held. A strained one starts from the unstrained structure and magnetic order, so another form may come lower under strain. Dipoles come from the stress less the perfect supercell's, averaged over the defect's own symmetry. Charged formation energies have Kumagai and Oba's correction, with r²SCAN's static permittivity and its slope in the strain. Their dipoles take the band edge's own slope, in place of the program's estimated offset.", "known_error": "Against measurements, and as a share of their mean size, HSE06 missed the volumes of 12 dopants in Si, Ge, GaAs and diamond by 20% on average, the pressure shifts of 16 levels in Si, Ge, GaAs and InP by 19%, and the traceless dipoles of 6 defects in Si and diamond by 26%, with every clear sign right. Most of those levels' shifts are largely the band's own. No other host was checked, and so no oxide or nitride.", "definitions": "Strain and stress are positive in tension. The conventional cell's a lies along x and its b in the plane of x and y, and tensors are listed as xx, yy, zz, yz, xz and xy. The elastic dipole is minus the formation energy's slope in the strain, with the atoms' chemical potentials fixed. The relaxation volume is that energy's slope in the pressure, where 1 Å³ is 6.24 meV/GPa. It's the crystal's change of volume at a fixed number of sites. An atom's listed neighbours are only its nearest, and may leave out bonds that are over about a tenth longer. A charged defect's values depend on where its electrons go, and have the Fermi level tied to the valence band's top unless they name the conduction band. Where a strain splits either edge, dipoles and slopes take its mean, while the series takes the highest valence state and the lowest conduction one. Under biaxial strain the crystal is a film on the named plane with a free face, and under uniaxial stress a bar along the named direction with free sides, both by linear elasticity. Slopes are for the printed orientation under each equivalent plane or direction. The series takes at each sign the one that lowers the energy most, as if the defect could turn. Each charge is oriented and turned by itself, so the difference of two charges' printed slopes needn't be a level's.", "notes": ["At the charge 0: Another spin lay close in the search, so the spin is uncertain.", "At a biaxial strain of +1% in HSE06, the charge 0 may have changed its form, as its energy is 16 meV lower than the stresses account for."], "host_crystal": {"space_group": "F-43m", "a_b_c_Å": {"HSE06": [5.551, 5.551, 5.551], "DD-r²SCAN": [5.539, 5.539, 5.539], "r²SCAN": [5.547, 5.547, 5.547]}, "volume_per_atom_Å3": {"HSE06": 21.38, "DD-r²SCAN": 21.24, "r²SCAN": 21.33}, "bulk_modulus_GPa": {"HSE06": 85, "DD-r²SCAN": 87, "r²SCAN": 84}, "elastic_constants_in_HSE06_GPa": {"C11": 150, "C12": 53, "C44": 76}, "band_gap_eV": {"HSE06": 1.1, "DD-r²SCAN": 1.08, "r²SCAN": 0.77}, "gap_under_pressure_meV_per_GPa": {"HSE06": -17.6, "DD-r²SCAN": -16.5, "r²SCAN": -17.5, "G₀W₀": -11.4}, "dipole_to_add_per_unit_charge_for_the_conduction_band_in_HSE06_eV": [-1.5, -1.5, -1.5, 0.0, 0.0, 0.0]}, "states": [{"charge": 0, "net_spin_μB": 2, "structure_in_HSE06": {"point_group_within_0.04_Å": "3m", "in_words": "One Cd has 4 Ge at 2.51 to 2.61 Å, and lies on a site of Si, which in the perfect crystal has 4 neighbours at a mean 2.40 Å. The largest moments, in μB, are 0.24 on Cd, 0.23 on Ge, 0.22 on Ge and 0.22 on Ge.", "nearest_atoms_Å": ["Cd 0.00 0.00 0.00", "Ge 1.45 1.45 1.45", "Ge 1.43 -1.55 -1.54", "Ge -1.54 1.43 -1.54", "Ge -1.54 -1.55 1.43"]}, "Bader_charges_and_volumes_in_HSE06": "Cd +0.17 e and 24.0 Å³; the perfect host's Ge -0.29 e and 23.2 Å³; the perfect host's Si +0.29 e and 19.6 Å³", "elastic_dipole_eV": {"HSE06": [6.4, 6.4, 6.4, 2.6, 2.6, 2.6], "DD-r²SCAN": [6.2, 6.2, 6.2, 2.6, 2.6, 2.6], "r²SCAN": [6.0, 6.0, 6.0, 2.5, 2.5, 2.5]}, "relaxation_volume_Å3": {"HSE06": 12.0, "DD-r²SCAN": 11.5, "r²SCAN": 11.4}, "slopes_of_the_formation_energy": {"meV_per_%_of_biaxial_strain": {"(0 0 1), (0 1 0), (1 0 0)": {"HSE06": -82, "DD-r²SCAN": -80, "r²SCAN": -78}}, "meV_per_%_of_strain_under_uniaxial_stress": {"[1 1 0], [0 1 1], [1 0 1]": {"HSE06": -66, "DD-r²SCAN": -66, "r²SCAN": -64}, "[1 -1 0], [1 0 -1], [0 1 -1]": {"HSE06": -13, "DD-r²SCAN": -12, "r²SCAN": -11}}}}, {"charge": -1, "net_spin_μB": 1, "structure_in_HSE06": {"point_group_within_0.04_Å": "3m", "in_words": "One Cd has 4 Ge at 2.52 to 2.65 Å, and lies on a site of Si, which in the perfect crystal has 4 neighbours at a mean 2.40 Å. The largest moments, in μB, are 0.28 on Ge and 0.12 on Cd.", "nearest_atoms_Å": ["Cd 0.00 0.00 0.00", "Ge 1.42 -1.41 -1.53", "Ge -1.53 -1.41 1.42", "Ge 1.42 1.53 1.42", "Ge -1.53 1.53 -1.53"]}, "Bader_charges_and_volumes_in_HSE06": "Cd +0.16 e and 23.4 Å³", "elastic_dipole_eV": {"HSE06": [6.2, 6.2, 6.2, 2.5, -2.5, 2.5], "DD-r²SCAN": [6.1, 6.1, 6.1, 2.5, -2.5, 2.5], "r²SCAN": [5.9, 5.9, 5.9, 2.5, -2.5, 2.5]}, "relaxation_volume_Å3": {"HSE06": 11.7, "DD-r²SCAN": 11.3, "r²SCAN": 11.2}, "relaxation_volume_with_the_Fermi_level_at_the_conduction_band_Å3": {"HSE06": 14.5, "DD-r²SCAN": 13.9, "r²SCAN": 14.0}, "slopes_of_the_formation_energy": {"meV_per_%_of_biaxial_strain": {"(0 0 1), (0 1 0), (1 0 0)": {"HSE06": -80, "DD-r²SCAN": -79, "r²SCAN": -77}}, "meV_per_%_of_strain_under_uniaxial_stress": {"[1 1 0], [1 0 -1], [0 1 1]": {"HSE06": -64, "DD-r²SCAN": -65, "r²SCAN": -63}, "[1 -1 0], [0 1 -1], [1 0 1]": {"HSE06": -13, "DD-r²SCAN": -12, "r²SCAN": -11}}}}, {"charge": -2, "net_spin_μB": 0, "structure_in_HSE06": {"point_group_within_0.04_Å": "-43m", "in_words": "One Cd has 4 Ge at 2.52 Å, and lies on a site of Si, which in the perfect crystal has 4 neighbours at a mean 2.40 Å.", "nearest_atoms_Å": ["Cd 0.00 0.00 0.00", "Ge 1.45 -1.46 -1.46", "Ge -1.46 1.46 -1.45", "Ge -1.46 -1.46 1.46", "Ge 1.45 1.46 1.46"]}, "Bader_charges_and_volumes_in_HSE06": "Cd +0.16 e and 22.8 Å³", "elastic_dipole_eV": {"HSE06": [6.4, 6.4, 6.4, 0.0, 0.0, 0.0], "DD-r²SCAN": [6.3, 6.3, 6.3, 0.0, 0.0, 0.0], "r²SCAN": [6.1, 6.1, 6.1, 0.0, 0.0, 0.0]}, "relaxation_volume_Å3": {"HSE06": 12.1, "DD-r²SCAN": 11.7, "r²SCAN": 11.6}, "relaxation_volume_with_the_Fermi_level_at_the_conduction_band_Å3": {"HSE06": 17.7, "DD-r²SCAN": 17.0, "r²SCAN": 17.2}, "slopes_of_the_formation_energy": {"meV_per_%_of_biaxial_strain": {"(0 0 1), (0 1 0), (1 0 0)": {"HSE06": -83, "DD-r²SCAN": -82, "r²SCAN": -79}}, "meV_per_%_of_strain_under_uniaxial_stress": {"[1 1 0], [1 -1 0], [1 0 -1], [0 1 1], [0 1 -1], [1 0 1]": {"HSE06": -40, "DD-r²SCAN": -40, "r²SCAN": -38}}}}], "levels": [{"transition": "(0/-1)", "above_the_valence_band_eV": {"HSE06": 0.29, "DD-r²SCAN": 0.29, "r²SCAN": 0.17}, "growth_of_its_distance_from_the_valence_band_meV_per_GPa": {"HSE06": -2, "DD-r²SCAN": -1, "r²SCAN": -1}, "growth_of_its_distance_from_the_conduction_band_meV_per_GPa": {"HSE06": -16, "DD-r²SCAN": -15, "r²SCAN": -16}}, {"transition": "(-1/-2)", "above_the_valence_band_eV": {"HSE06": 0.56, "DD-r²SCAN": 0.55, "r²SCAN": 0.41}, "growth_of_its_distance_from_the_valence_band_meV_per_GPa": {"HSE06": 2, "DD-r²SCAN": 2, "r²SCAN": 2}, "growth_of_its_distance_from_the_conduction_band_meV_per_GPa": {"HSE06": -20, "DD-r²SCAN": -19, "r²SCAN": -20}}], "agreement_of_the_methods": "Each of the defect's volumes and slopes has 3 methods. Of the 15 that aren't close to zero, they agree on every sign, and their range is a median 4% of the largest size.", "series_in_HSE06": {"hydrostatic_pressure": {"volume_change_%": [-1.5, 0.0, 1.5], "pressure_GPa": [1.32, 0.0, -1.23], "band_gap_eV": [1.074, 1.096, 1.118], "charge_0": {"change_in_formation_energy_meV": [96, 0, -95], "mean_distance_from_Cd_to_its_4_nearest_Ge_Å": [2.571, 2.585, 2.599]}, "charge_-1": {"change_in_formation_energy_meV": [94, 0, -94], "mean_distance_from_Cd_to_its_4_nearest_Ge_Å": [2.542, 2.554, 2.567]}, "charge_-2": {"change_in_formation_energy_meV": [97, 0, -97], "mean_distance_from_Cd_to_its_4_nearest_Ge_Å": [2.508, 2.52, 2.531]}, "(0/-1)_above_the_valence_band_eV": [0.293, 0.294, 0.296], "(-1/-2)_above_the_valence_band_eV": [0.566, 0.564, 0.56]}, "biaxial_strain_on_(0 0 1)_unless_another_is_named": {"strain_%": [-2.0, -1.0, 0.0, 1.0, 2.0], "stress_GPa": [-3.53, -1.71, 0.0, 1.6, 3.09], "volume_change_per_unit_strain": 1.29, "band_gap_eV": [0.855, 0.977, 1.096, 0.923, 0.755], "rise_of_the_valence_top_beyond_its_mean_slope_meV": [99, 47, 0, 88, 174], "what_spin–orbit_coupling_would_add_to_that_rise_meV": [1, 0, 0, -29, -40], "charge_0": {"change_in_formation_energy_meV": [21, 37, 0, -117, -242], "mean_distance_from_Cd_to_its_4_nearest_Ge_Å": [2.554, 2.568, 2.585, 2.598, 2.61]}, "charge_-1": {"change_in_formation_energy_meV": [-14, 10, 0, -189, -412], "mean_distance_from_Cd_to_its_4_nearest_Ge_Å": [2.528, 2.539, 2.554, 2.561, 2.566]}, "charge_-2": {"change_in_formation_energy_meV": [-44, -15, 0, -262, -526], "mean_distance_from_Cd_to_its_4_nearest_Ge_Å": [2.501, 2.51, 2.52, 2.529, 2.54]}, "(0/-1)_above_the_valence_band_eV": [0.259, 0.267, 0.294, 0.223, 0.124], "(-1/-2)_above_the_valence_band_eV": [0.534, 0.539, 0.564, 0.49, 0.45]}, "uniaxial_stress_along_[1 1 0]_unless_another_is_named": {"strain_%": [-1.0, 0.0, 1.0], "stress_GPa": [-1.62, 0.0, 1.55], "volume_change_per_unit_strain": 0.62, "band_gap_eV": [0.991, 1.096, 1.006], "rise_of_the_valence_top_beyond_its_mean_slope_meV": [71, 0, 42], "what_spin–orbit_coupling_would_add_to_that_rise_meV": [-24, 0, -8], "charge_0": {"direction": ["[1 -1 0]", null, "[1 1 0]"], "change_in_formation_energy_meV": [7, 0, -91], "mean_distance_from_Cd_to_its_4_nearest_Ge_Å": [2.579, 2.585, 2.592]}, "charge_-1": {"direction": ["[1 -1 0]", null, "[1 1 0]"], "change_in_formation_energy_meV": [-78, 0, -107], "mean_distance_from_Cd_to_its_4_nearest_Ge_Å": [2.544, 2.554, 2.559]}, "charge_-2": {"change_in_formation_energy_meV": [-104, 0, -125], "mean_distance_from_Cd_to_its_4_nearest_Ge_Å": [2.515, 2.52, 2.524]}, "(0/-1)_above_the_valence_band_eV": [0.209, 0.294, 0.279], "(-1/-2)_above_the_valence_band_eV": [0.538, 0.564, 0.546]}}, "run_times": ["r²SCAN relaxation and search for lower states of the perfect supercell, in the DFT code (256 atoms): 131 s on 32 vCPUs (AMD EPYC).", "r²SCAN relaxation, in the DFT code, 2 runs (256 atoms): 238 to 679 s each on 16 vCPUs (AMD EPYC, Intel Xeon).", "HSE06 relaxation and search for lower states of the perfect supercell, in the DFT code (256 atoms): 55 s on one H200.", "HSE06 relaxation, in the DFT code, 2 runs (256 atoms): 19 to 40 s each on one H100.", "HSE06 relaxation and search for lower states, in the DFT code, 4 runs (256 atoms): 66 to 96 s each on one H100.", "HSE06 relaxations and searches for lower states under strain of the perfect supercell, in the DFT code, 4 runs (256 atoms): 92 to 180 s each on one H200.", "HSE06 relaxations and searches for lower states under strain, in the DFT code, 3 runs (256 atoms): 435 to 573 s each on one H100.", "DD-r²SCAN relaxation and search for lower states of the perfect supercell, in the DFT code (256 atoms): 74 s on one H200.", "DD-r²SCAN relaxation and search for lower states, in the DFT code, 3 runs (256 atoms): 85 to 124 s each on one H100.", "r²SCAN relaxation and search for lower states, in the DFT code, 3 runs (256 atoms): 193 to 562 s each on 32 vCPUs (AMD EPYC, Intel Xeon)."]}